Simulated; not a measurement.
{"series": "Adsorption of Hacac on GaN(10-10)", "what_changes": "how the surface is ended", "about": "These values are gathered from the members' own records, and the series may have further members that aren't given here. A pair of members is compared in the methods that have both. The methods disagree on it if two put it in opposite orders, each by more than any stated margin, and it's otherwise too close to tell if one is within that margin. Signs are counted likewise. A percentage is null where the mean size is within the margin. Agreement between methods doesn't show that they're right.", "quantities": [{"quantity": "adsorption energy, in eV", "methods_and_checks": ["Plane-wave PAW DFT, with one adsorbate in a periodic slab's cell. A learned potential proposed the poses, r²SCAN+rVV10 relaxed the best, and the other functionals took its lowest structure, which they relaxed again on metals and left as it was elsewhere, so another form may be lower in them. Each value is for the lowest structure found in which the adsorbate stays whole, counted from the clean slab and the free adsorbate, and is negative for binding. A member that reacted in every start, or in effect in its lowest structure, is missing. Reactions weren't searched for and no barrier was calculated, so a member with no remark on a lower product may be only metastable too. Members can also differ in their cell, as each one's coverage shows, and unlike surfaces in their slab's thickness and in how fully they're ended."], "members": [{"member": "bare GaN(10-10)", "note": "1.0 per nm²; O bonded to the surface's Ga at 1.94 Å, hydrogen-bonded; the search also met a lower product of a reaction, at -3.63 eV in r²SCAN+rVV10; its class is unchecked against measurements", "r²SCAN+rVV10": -2.54, "rev-vdW-DF2": -2.15, "RPBE-D3": -1.97, "HSE06-D3": -2.69, "ωB97M-V": -2.76}, {"member": "GaN(10-10), with one F on each top Ga and one H on each top N", "note": "1.0 per nm²; hydrogen-bonded; its class is unchecked against measurements", "r²SCAN+rVV10": -0.88, "rev-vdW-DF2": -0.74, "RPBE-D3": -0.69, "HSE06-D3": -0.87, "ωB97M-V": -0.89}, {"member": "GaN(10-10), with one NH₂ on each top Ga and one H on each top N", "note": "1.0 per nm²; hydrogen-bonded; the search also met a lower product of a reaction, at -1.26 eV in r²SCAN+rVV10; its class is unchecked against measurements", "r²SCAN+rVV10": -0.6, "rev-vdW-DF2": -0.47, "RPBE-D3": -0.52, "HSE06-D3": -0.58, "ωB97M-V": -0.62}, {"member": "GaN(10-10), with one OH on each top Ga and one H on each top N", "note": "1.0 per nm²; hydrogen-bonded; its class is unchecked against measurements", "r²SCAN+rVV10": -0.77, "rev-vdW-DF2": -0.62, "RPBE-D3": -0.63, "HSE06-D3": -0.73, "ωB97M-V": -0.78}], "agreement": {"margin": 0.05, "all methods": {"on_each_member's_sign": {"agree": 4, "disagree": 0}, "on_each_pair's_order": {"agree": 6, "disagree": 0}}, "rev-vdW-DF2 against r²SCAN+rVV10": {"on_each_member's_sign": {"agree": 4, "disagree": 0}, "on_each_pair's_order": {"agree": 6, "disagree": 0}, "mean_difference": 0.203, "mean_absolute_difference_as_percent_of_the_mean_size": 16.9, "mean_absolute_difference_in_changes_between_members_as_percent_of_their_mean_size": 13.3}, "RPBE-D3 against r²SCAN+rVV10": {"on_each_member's_sign": {"agree": 4, "disagree": 0}, "on_each_pair's_order": {"agree": 6, "disagree": 0}, "mean_difference": 0.245, "mean_absolute_difference_as_percent_of_the_mean_size": 20.5, "mean_absolute_difference_in_changes_between_members_as_percent_of_their_mean_size": 25.6}, "HSE06-D3 against r²SCAN+rVV10": {"on_each_member's_sign": {"agree": 4, "disagree": 0}, "on_each_pair's_order": {"agree": 6, "disagree": 0}, "mean_difference": -0.02, "mean_absolute_difference_as_percent_of_the_mean_size": 4.6, "mean_absolute_difference_in_changes_between_members_as_percent_of_their_mean_size": 9.8}, "ωB97M-V against r²SCAN+rVV10": {"on_each_member's_sign": {"agree": 4, "disagree": 0}, "on_each_pair's_order": {"agree": 6, "disagree": 0}, "mean_difference": -0.065, "mean_absolute_difference_as_percent_of_the_mean_size": 5.4, "mean_absolute_difference_in_changes_between_members_as_percent_of_their_mean_size": 10.8}}}]}